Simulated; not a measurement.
{"material": "I4/mmm Dy₂O₂Te(101) on R-3m YOF(0001)", "family": "junctions of semiconductors and insulators", "design": {"substrate": "YOF", "film": "Dy2O2Te", "fit": 1}, "method": "One abrupt interface between two stoichiometric slabs in vacuum, at 0 K, with the film strained to the substrate. Indices are on the axes of each space group's standard setting. Each crystal was relaxed beforehand in r²SCAN+rVV10 in VASP. The learned potential PET-MAD ranked its faces and endings, and with D3 chose the arrangement, and but for magnetic metals and some other magnets set the film's thinning and inner displacements and each slab's far face, which DFT holds as they are. r²SCAN+rVV10 in our DFT code (PAW, 480 eV, dipole correction) relaxed up to 6 Å on each side of the interface, and the same atoms of each slab alone, for up to three pairs of endings. The values are those of the pair with the highest work of separation less the cost of its two cuts, which is the potential's less what the bare slabs gain in DFT. Band edges are those of the unstrained bulk crystals in HSE06, plus any spin–orbit shift from r²SCAN in VASP, lined up by the atoms' potentials in each slab's middle, and followed to the interface along any field there.", "check_against_measurements": {"summary": "The valence offsets were compared with published measurements on 103 pairs, whatever face was measured, and the conduction offsets on 40, many of them derived from measured gaps. They were 0.91 and 0.93 eV off (root mean square). Half of the valence offsets were within 0.38 eV, but 19 missed by over 1 eV, and the worst by 3.9 eV. Sorted afterwards, those with a face that is said to be made neutral by a partly filled plane, or with a warning of a field, did no better than predicting no change, and those with a gap of over 6 eV were about 1.2 eV off. The work and the dipole are unchecked. About a fifth of the library was added after this comparison: most of its magnets, ordered alloys and semimetals, every crystal of over 24 atoms, and those with Pr, Nd or a noble gas.", "properties": {"valence offset": {"bar": "missed, with a mean error in a change of 0.92 eV, against a bar of 0.35 and 1.76 for predicting no change", "least_change_taken_as_resolved": "0.95 eV"}, "conduction offset": {"bar": "missed, with a mean error in a change of 0.70 eV, against a bar of 0.35 and 1.42 for predicting no change", "least_change_taken_as_resolved": "0.95 eV"}}}, "known_limit": "Where our DFT code holds a lanthanide's 4f shell in the core, it uses pslibrary's PAW files with an added f projector. That projector was set by agreement with VASP, so a repeat in VASP isn't wholly independent. Our DFT code often warns that a k-mesh, which is shifted off Γ, lacks the crystal's symmetry. For 107 bulk crystals with that warning, the HSE06 gaps were within 0.1 eV of VASP's. Its effect on the slabs is untested.", "warnings": ["The 4f electrons of Dy are held in the core, as for a trivalent atom, by pslibrary's PAW files with an added f projector that was set by agreement with VASP.", "Nothing tests how far the two crystals would react in time, or whether this interface could be grown. Other faces, endings or oxygen contents can give very different values."], "substrate": {"formula": "YOF", "space_group": "R-3m", "lattice_lengths_A": [3.786, 3.786, 18.832], "face": "(0001)", "cells_in_the_ending": 1, "outer_planes_before_relaxing": "F, Y at 1.0 Å, O at 1.6 Å", "on_the_relaxed_bare_face": "each element's outermost atom lies at a depth of 0.0 Å for F, 1.1 Å for Y and 1.6 Å for O", "hse06_gap_eV": 6.66, "r2scan_rvv10_gap_without_spin_orbit_coupling_eV": 5.47, "spin_orbit_coupling_included": true, "bare_ionisation_energy_eV": 7.54, "bare_electron_affinity_eV": 0.88}, "film": {"formula": "Dy2O2Te", "space_group": "I4/mmm", "lattice_lengths_A": [3.899, 3.899, 12.369], "face": "(101)", "cells_in_the_ending": 1, "outer_planes_before_relaxing": "Dy, O at 0.3 Å, Te at 1.3 Å, O at 2.2 Å", "on_the_relaxed_bare_face": "each element's outermost atom lies at a depth of 0.0 Å for O, 0.0 Å for Dy and 1.0 Å for Te", "note": "The lattice lengths are the unstrained crystal's, and the bare levels the strained film's.", "hse06_gap_eV": 1.67, "r2scan_rvv10_gap_without_spin_orbit_coupling_eV": 1.45, "spin_orbit_coupling_included": true, "bare_ionisation_energy_eV": 3.2, "bare_electron_affinity_eV": 1.53}, "fit": "2 cells of Dy₂O₂Te(101) on 4 of YOF(0001), with [010] along [1-210], in 49.7 Å² and 132 atoms; the film is strained by +1.1% and −2.9% in the plane and +0.4% along its normal", "values": {"valence_offset_eV": 4.3, "conduction_offset_eV": -0.69, "work_of_separation_J_per_m2": 0.62, "shortest_distance_across_A": 2.34, "interface_dipole_eV": -0.03, "alignment": "straddling (type I), with the lower conduction edge in Dy₂O₂Te and the higher valence edge in Dy₂O₂Te"}, "standard_errors": {}, "definitions": {"valence_offset_eV": "The film's valence edge less the substrate's.", "conduction_offset_eV": "The film's conduction edge less the substrate's.", "work_of_separation_J_per_m2": "The energy to part the interface into two relaxed slabs, with the film still strained.", "shortest_distance_across_A": "The shortest distance between an atom of the substrate and one of the film.", "interface_dipole_eV": "How far joining raises the film's levels against the substrate's, from where a common vacuum level puts them."}, "search": ["the learned potential PET-MAD, with D3's dispersion, relaxed 32 placings, and has a work of separation of 0.82 J/m² for this one", "YOF ends, before relaxing and in one cell of its face, in F, Y at 1.0 Å, O at 1.6 Å", "Dy₂O₂Te ends, before relaxing and in one cell of its face, in Dy, O at 0.3 Å, Te at 1.3 Å, O at 2.2 Å", "the potential has no spin, and was given Y in place of Dy"], "other_endings": [], "bonding": "shortest distance across 2.34 Å (Dy–F, the film's atom first); contacts within 1.17 times their covalent radii and 0.7 Å of both atoms' shortest: Dy–F 4.0 per nm² at 2.34–2.36 Å", "structure": {"cell_A": [[3.786, 0.0, 0.0], [0.0, 13.115, 0.0], [0.0, 0.0, 53.76]], "symbols": "F Y O O Y F F Y O O Y F F Y O O Y F F Y O O Y F F Y O O Y F F Y O O Y F F Y O O Y F F Y O O Y F F Y O O Y F F Y O O Y F F Y O O Y F F Y O O Y F Dy O Te O Dy Dy O Te O Dy Dy O Te O Dy Dy O Te O Dy Dy O Te O Dy Dy O Te O Dy Dy O Te O Dy Dy O Te O Dy Dy O Te O Dy Dy O Te O Dy Dy O Te O Dy Dy O Te O Dy", "substrate_atoms": 72, "positions_from_the_learned_potential_A": [[1.9, 1.1, 6.51], [0.0, 2.19, 7.57], [0.0, 0.0, 8.14], [0.0, 2.19, 9.83], [1.89, 3.28, 10.39], [1.89, 1.09, 11.45], [1.89, 3.28, 12.8], [1.89, 1.09, 13.85], [0.0, 2.19, 14.41], [1.89, 1.09, 16.12], [0.0, 2.19, 16.68], [0.0, 0.0, 17.73], [0.02, 2.17, 19.13], [1.89, 3.28, 20.12], [1.94, 1.11, 20.77], [1.88, 3.32, 22.44], [1.94, 1.13, 22.99], [0.02, 2.17, 23.99], [0.0, 4.38, 6.51], [1.89, 5.46, 7.57], [1.89, 3.28, 8.14], [1.89, 5.47, 9.83], [3.79, 6.56, 10.39], [0.0, 4.37, 11.45], [3.79, 6.56, 12.8], [0.0, 4.37, 13.85], [1.89, 5.46, 14.41], [3.79, 4.37, 16.12], [1.89, 5.46, 16.68], [1.89, 3.28, 17.73], [1.88, 5.47, 19.14], [3.75, 6.55, 20.14], [3.78, 4.36, 20.7], [3.71, 6.52, 22.43], [3.76, 4.34, 22.93], [1.67, 5.57, 24.24], [1.9, 7.65, 6.51], [0.0, 8.74, 7.57], [0.0, 6.56, 8.14], [0.0, 8.74, 9.83], [1.89, 9.84, 10.39], [1.89, 7.65, 11.45], [1.89, 9.84, 12.8], [1.89, 7.65, 13.85], [0.0, 8.74, 14.41], [1.89, 7.65, 16.12], [0.0, 8.74, 16.68], [0.0, 6.56, 17.73], [3.77, 8.73, 19.12], [1.89, 9.84, 20.09], [1.85, 7.66, 20.73], [1.9, 9.88, 22.39], [1.84, 7.69, 22.93], [3.76, 8.74, 23.96], [0.0, 10.93, 6.51], [1.89, 12.02, 7.57], [1.89, 9.84, 8.14], [1.89, 12.02, 9.83], [3.79, 0.0, 10.39], [0.0, 10.93, 11.45], [3.79, 13.12, 12.8], [0.0, 10.93, 13.85], [1.89, 12.02, 14.41], [3.79, 10.93, 16.12], [1.89, 12.02, 16.68], [1.89, 9.84, 17.73], [1.9, 12.05, 19.14], [0.04, 0.01, 20.15], [3.78, 10.92, 20.68], [0.09, 13.07, 22.45], [0.01, 10.88, 22.89], [2.19, 12.08, 24.27], [2.99, 9.05, 47.23], [1.09, 10.07, 47.25], [2.99, 0.17, 46.21], [2.99, 9.77, 45.25], [1.1, 10.86, 45.04], [2.99, 8.13, 43.7], [1.09, 9.26, 43.42], [2.99, 12.22, 42.48], [2.99, 8.62, 41.56], [1.09, 9.7, 41.22], [1.09, 0.44, 40.02], [1.09, 8.07, 39.68], [2.99, 11.04, 38.75], [1.09, 0.88, 37.82], [1.09, 8.52, 37.48], [1.09, 12.37, 36.28], [2.99, 0.33, 35.94], [2.99, 9.85, 35.02], [1.09, 12.81, 34.09], [2.99, 0.77, 33.75], [1.09, 11.18, 32.55], [2.99, 12.26, 32.21], [2.98, 8.68, 31.33], [1.06, 11.64, 30.36], [2.95, 12.75, 30.06], [1.03, 10.06, 28.7], [2.92, 11.14, 28.53], [3.03, 7.62, 27.58], [0.98, 10.8, 26.56], [2.87, 11.84, 26.49], [1.1, 2.5, 47.23], [2.99, 3.51, 47.25], [1.09, 6.72, 46.21], [1.1, 3.21, 45.25], [2.99, 4.3, 45.04], [1.09, 1.57, 43.7], [2.99, 2.71, 43.42], [1.1, 5.66, 42.48], [1.09, 2.07, 41.56], [2.99, 3.14, 41.22], [2.99, 6.99, 40.02], [2.99, 1.51, 39.68], [1.1, 4.48, 38.75], [2.99, 7.44, 37.82], [2.99, 1.96, 37.48], [2.99, 5.81, 36.28], [1.09, 6.89, 35.94], [1.1, 3.29, 35.02], [2.99, 6.25, 34.09], [1.09, 7.33, 33.75], [2.99, 4.62, 32.55], [1.09, 5.7, 32.21], [1.09, 2.12, 31.3], [3.02, 5.06, 30.36], [1.13, 6.18, 30.05], [3.06, 3.51, 28.66], [1.17, 4.58, 28.51], [1.09, 1.08, 27.44], [3.1, 4.3, 26.5], [1.21, 5.35, 26.49]], "relaxed_positions_A": [[1.9, 1.1, 6.51], [0.0, 2.19, 7.57], [0.0, 0.0, 8.14], [0.0, 2.19, 9.83], [1.89, 3.28, 10.39], [1.89, 1.09, 11.45], [1.89, 3.28, 12.8], [1.89, 1.09, 13.85], [0.0, 2.19, 14.41], [1.89, 1.09, 16.12], [0.0, 2.19, 16.68], [0.0, 0.0, 17.73], [0.01, 2.18, 19.09], [1.88, 3.28, 20.13], [1.94, 1.11, 20.73], [1.85, 3.32, 22.39], [1.93, 1.12, 22.98], [-0.0, 2.17, 23.89], [0.0, 4.38, 6.51], [1.89, 5.46, 7.57], [1.89, 3.28, 8.14], [1.89, 5.47, 9.83], [3.79, 6.56, 10.39], [0.0, 4.37, 11.45], [3.79, 6.56, 12.8], [0.0, 4.37, 13.85], [1.89, 5.46, 14.41], [3.79, 4.37, 16.12], [1.89, 5.46, 16.68], [1.89, 3.28, 17.73], [1.88, 5.48, 19.1], [3.76, 6.55, 20.17], [3.76, 4.36, 20.69], [3.73, 6.52, 22.42], [3.72, 4.33, 22.96], [1.7, 5.51, 24.09], [1.9, 7.65, 6.51], [0.0, 8.74, 7.57], [0.0, 6.56, 8.14], [0.0, 8.74, 9.83], [1.89, 9.84, 10.39], [1.89, 7.65, 11.45], [1.89, 9.84, 12.8], [1.89, 7.65, 13.85], [0.0, 8.74, 14.41], [1.89, 7.65, 16.12], [0.0, 8.74, 16.68], [0.0, 6.56, 17.73], [3.78, 8.73, 19.09], [1.92, 9.84, 20.12], [1.86, 7.66, 20.73], [1.95, 9.88, 22.38], [1.88, 7.69, 22.98], [3.8, 8.75, 23.89], [0.0, 10.93, 6.51], [1.89, 12.02, 7.57], [1.89, 9.84, 8.14], [1.89, 12.02, 9.83], [3.79, 0.0, 10.39], [0.0, 10.93, 11.45], [3.79, 13.12, 12.8], [0.0, 10.93, 13.85], [1.89, 12.02, 14.41], [3.79, 10.93, 16.12], [1.89, 12.02, 16.68], [1.89, 9.84, 17.73], [1.92, 12.04, 19.1], [0.04, 0.0, 20.16], [3.82, 10.92, 20.67], [0.08, 13.07, 22.4], [0.07, 10.89, 22.92], [2.14, 12.07, 24.11], [2.94, 9.04, 47.05], [1.04, 10.05, 47.08], [2.94, 0.15, 46.04], [2.94, 9.75, 45.08], [1.04, 10.84, 44.86], [2.94, 8.12, 43.53], [1.04, 9.25, 43.24], [2.94, 12.2, 42.31], [2.94, 8.61, 41.38], [1.04, 9.69, 41.04], [1.04, 0.42, 39.84], [1.04, 8.05, 39.5], [2.94, 11.02, 38.58], [1.04, 0.87, 37.65], [1.04, 8.5, 37.31], [1.04, 12.35, 36.11], [2.93, 0.31, 35.77], [2.94, 9.83, 34.84], [1.04, 12.8, 33.91], [2.94, 0.76, 33.58], [1.04, 11.16, 32.37], [2.93, 12.24, 32.03], [2.94, 8.66, 31.09], [1.0, 11.62, 30.18], [2.89, 12.74, 29.89], [0.95, 10.05, 28.51], [2.84, 11.13, 28.35], [2.95, 7.64, 27.31], [0.89, 10.83, 26.33], [2.79, 11.89, 26.37], [1.04, 2.48, 47.05], [2.94, 3.49, 47.08], [1.04, 6.71, 46.04], [1.04, 3.2, 45.08], [2.94, 4.28, 44.86], [1.04, 1.56, 43.53], [2.94, 2.69, 43.24], [1.04, 5.65, 42.31], [1.04, 2.05, 41.38], [2.94, 3.13, 41.04], [2.94, 6.98, 39.84], [2.93, 1.5, 39.5], [1.04, 4.46, 38.58], [2.94, 7.42, 37.65], [2.94, 1.94, 37.31], [2.94, 5.79, 36.11], [1.04, 6.87, 35.77], [1.04, 3.28, 34.84], [2.94, 6.24, 33.91], [1.04, 7.31, 33.58], [2.94, 4.61, 32.37], [1.04, 5.68, 32.03], [1.05, 2.11, 31.09], [2.97, 5.06, 30.17], [1.08, 6.18, 29.89], [3.02, 3.49, 28.5], [1.12, 4.57, 28.34], [1.01, 1.08, 27.31], [3.07, 4.29, 26.3], [1.17, 5.35, 26.36]], "largest_force_eV_per_A": 0.059}, "run_times": ["structure search with the learned potential PET-MAD and D3 (132 atoms): 177 s on 16 vCPUs (AMD EPYC).", "r²SCAN+rVV10 potentials and edges of a bulk crystal in our DFT code, 2 runs (5 to 6 atoms): 11 to 16 s each on 16 vCPUs (AMD EPYC).", "HSE06 band edges of a bulk crystal in our DFT code (6 atoms): 9 s on 16 vCPUs (AMD EPYC).", "HSE06 band edges of a bulk crystal in our DFT code (5 atoms): 61 s on 16 vCPUs (AMD EPYC).", "r²SCAN+rVV10 relaxation of a slab in our DFT code, 3 runs (60 to 132 atoms): 52 to 602 s each on 16 vCPUs (AMD EPYC).", "r²SCAN+rVV10 single point of a slab in our DFT code, 3 runs (60 to 132 atoms): 28 to 207 s each on 16 vCPUs (AMD EPYC, Intel Xeon)."]}